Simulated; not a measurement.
{"reaction": "Al(C2H5)3 + NH2 → Al(CH3CH)(C2H5)2 + NH3", "what": "Abstraction in the gas: NH2 takes H from C.", "about": "One reaction of two uncharged molecules in the gas. The first is a precursor for atomic layer or chemical vapour deposition, a fragment of one or the product of its earlier exchanges, and the other a co-reactant, etchant, by-product or radical that it may meet. Such reactions run where doses overlap, and are only analogues of those on a surface. The reaction was listed by rule, so the same pair may react faster in another way, and its molecules may never have been made. Each is taken as a monomer, though some, such as BH3 and many of Al's, dimerise. Formulas show which atoms are joined, and no multiple bonds.", "method": {"program": "PySCF 2.15.1, in Gaussian basis sets with density fitting. Elements beyond Kr have scalar-relativistic core potentials, and lighter ones no relativity.", "search": "The learned potential OrbMol-v2 searched each molecule's shapes, conformers and spins. It sought the path from random guesses with the bonds half made, and by drawing the free molecules together, and followed each saddle down on both sides. Isomers of one complex are taken to interconvert freely.", "structures": "The lowest few forms of each molecule and the lowest path's saddles were relaxed in ωB97X-D3(BJ), in def2-TZVP with def2-SVP on C and H. So were that path's intermediates, and the reactants' complex and the deepest one where the potential binds them by over 34 kJ/mol, in one whole spin. That functional also gave the harmonic vibrations (by finite differences), the dipoles, the Mayer bond orders and the Hirshfeld charges, whose free atoms are spherical, spin-restricted Hartree–Fock ones.", "energies": "Single points on those structures in def2-TZVPD, with no counterpoise correction. ωB97M-V is the main method, and each molecule has the spin that is lowest in it. Open shells are unrestricted, and so is a singlet saddle, pair's complex or molecule with a partly filled d shell, where ωB97X-D3(BJ) finds that lower. Those states were tested for stability only in that functional, from which the others start. The d⁰ molecules of Cr, Ru and Os were tested too, unless a doubt says otherwise, but are taken as open shells only where all four functionals prefer that by 8 kJ/mol or more, since exact exchange favours it. Other singlet molecules are restricted and untested. r²SCAN has no exact exchange, and usually puts barriers too low. Spin–orbit coupling is left out, but for the levels of free O, OH and halogen atoms, which are from separate first-order PBE0 runs in our DFT code.", "CCSD(T)": "On restricted Hartree–Fock orbitals with a frozen core, in def2-TZVPP, plus MP2's change on going to def2-QZVPP. It isn't extrapolated to a complete basis. Transition metals' outer s and p shells, and the d shells of Ga to Br and In to I, are correlated in these valence bases with no counterpoise correction, which overbinds their saddles and complexes (by up to 26 kJ/mol, or 39%, in a few tests in MP2).", "thermal_terms": "Ideal gases at 1 bar, of rigid rotors with unscaled harmonic vibrations, each in one conformer. The entropy of modes under about 100 cm⁻¹ is damped by Grimme's formula. All the methods share these terms.", "rates": "Transition-state theory from the free reactants over each saddle, with Eckart's tunnelling. That is in series with their meeting, as hard spheres 5 Å across, and with the products' parting, by detailed balance with such a meeting (or for a single product, with its falling apart at kT/h). They're forward rates, in the limit of high pressure, with any complex in a steady state. An error of 10 kJ/mol changes one eightfold at 300 °C. The shared entropies' error can be tenfold too, and isn't in the spread."}, "known_errors": ["Against measurements on small molecules, ωB97M-V missed three of our five marks. Its reaction enthalpies are off by 7 kJ/mol on average (8%) in 27 cases with no transition metal, which passed, and by 20 (24%) in 14 with one, which missed. Its 16 rates of abstraction are off threefold on average, which passed. Its 12 other rates are off twentyfold, and their changes between like cases by 106%, which missed. The worst are its only two of transition metals: Ti(NMe2)4 with NH3 is ten million times too slow, for no known reason, and Fe(CO)4 with H2, which changes spin, 20,000 times too fast. Its 20 activation energies are off by 7 kJ/mol (42%), which missed. In that order CCSD(T), which lacks that Ti case, is off by 6%, 16%, elevenfold, eightfold and 21%. Four more cases have no calculated rate. Nearly all the rates are of silanes and germanes, and none is of Mo, W, Ru, Rh or Ir, nor of an exchange between centres, a silylation, an addition to an oxo or a transfer of O.", "In 47 random cases with a rate, most of them small, a separate search from other random starts gave one over ten times higher in 1 (2%), by 300,000 times, and over ten times lower in 2.", "DFT refines only the potential's lowest saddle for a stage, unless that fails. "], "molecules": {"Al(C2H5)3": {"spin": "singlet", "reacting_bonds": ["C–H 1.11 Å, order 0.90"], "charges_e": ["Al +0.57", "C -0.26"], "dipole_D": 0.0, "symmetry_number": 3}, "NH2": {"spin": "doublet", "dipole_D": 1.95, "symmetry_number": 2}, "Al(CH3CH)(C2H5)2": {"spin": "doublet", "charges_e": ["Al +0.53"], "dipole_D": 0.62, "symmetry_number": 1}, "NH3": {"spin": "singlet", "reacting_bonds": ["N–H 1.01 Å, order 1.00"], "charges_e": ["N -0.33"], "dipole_D": 1.7, "symmetry_number": 3}}, "reaction_enthalpy_at_298_K_kJ_mol": {"ωB97M-V": -61.3, "PW6B95-D3(BJ)": -62.9, "PBE0-D3(BJ)": -62.1, "r²SCAN-D4": -63.5, "CCSD(T)": -60.6, "range": "2.9 kJ/mol, 5% of their mean size", "signs": "agree"}, "of_which_zero_point_kJ_mol": 7.2, "reaction_entropy_at_298_K_J_mol_K": 7.7, "ωB97M-V_reaction_free_energy_at_1_bar_kJ_mol": {"100 °C": -64.3, "200 °C": -65.2, "300 °C": -66.1, "400 °C": -67.1}, "paths": [{"whole_spin": "doublet", "tries": 224, "path": "The lowest found. A lower one may exist.", "stages": [{"saddle_between": "the reactants' complex and the products' complex, by descents on the potential, whose saddle is like this one", "imaginary_mode_cm-1": "1542i", "enthalpy_over_the_free_reactants_at_298_K_kJ_mol": {"ωB97M-V": -62.8, "PW6B95-D3(BJ)": -69.5, "PBE0-D3(BJ)": -78.9, "r²SCAN-D4": -88.9, "range": "26.1 kJ/mol, 35% of their mean size", "signs": "agree"}, "of_which_zero_point_kJ_mol": 3.4, "entropy_at_298_K_J_mol_K": -151.0, "parting": ["C–H 1.38 Å, order 0.46"], "forming": ["N–H 1.38 Å, order 0.36"], "other_bonds_between_the_two": ["Al–N 1.93 Å, order 0.72"], "charge_on_the_first_reactants_atoms_e": 0.07, "spin_on_them": 0.92, "structure_Å": "Al 0.00 0.00 0.00; C 2.06 -0.49 0.25; H 1.33 0.02 1.30; H 2.33 -1.56 0.35; C 3.16 0.35 -0.30; H 4.08 0.29 0.32; H 2.88 1.42 -0.38; H 3.46 0.01 -1.31; C -0.13 1.54 -1.21; H 0.51 2.37 -0.84; H -1.16 1.93 -1.17; C 0.24 1.20 -2.66; H -0.39 0.40 -3.06; H 0.15 2.07 -3.34; H 1.29 0.85 -2.74; C -1.03 -1.66 -0.23; H -2.10 -1.40 -0.33; H -0.76 -2.11 -1.20; C -0.84 -2.68 0.89; H -1.42 -3.61 0.74; H 0.22 -2.98 1.00; H -1.16 -2.28 1.87; N 0.16 0.51 1.86; H -0.22 -0.05 2.61; H 0.19 1.48 2.15"}], "lowest_complexes_found": [{"what": "the reactants' complex", "enthalpy_over_the_free_reactants_at_298_K_kJ_mol": {"ωB97M-V": -165.7, "PW6B95-D3(BJ)": -172.1, "PBE0-D3(BJ)": -167.2, "r²SCAN-D4": -177.6, "range": "11.9 kJ/mol, 7% of their mean size", "signs": "agree"}, "entropy_at_298_K_J_mol_K": -130.7, "parting": ["C–H 1.10 Å, order 0.93"], "forming": ["N–H 3.18 Å, order 0.00"], "other_bonds_between_the_two": ["Al–N 1.79 Å, order 1.16"], "charge_on_the_first_reactants_atoms_e": 0.21, "spin_on_them": 0.96}]}], "rates": {"°C": [100, 200, 300, 400], "log10_rate_constant_cm3_per_molecule_and_s": {"ωB97M-V": [-9.2, -9.2, -9.2, -9.3], "PW6B95-D3(BJ)": [-9.2, -9.2, -9.1, -9.2], "PBE0-D3(BJ)": [-9.2, -9.2, -9.1, -9.1], "r²SCAN-D4": [-9.2, -9.2, -9.1, -9.1], "range": [0.0, 0.0, 0.1, 0.2]}, "ωB97M-V_log10_chance_per_collision": [0.0, 0.0, 0.0, -0.2], "ωB97M-V_limited_at_300_°C_by": "the reactants' meeting, so this is only a ceiling, and the need to line up can make the real rate far lower", "ωB97M-V_tunnelling_factor_at_the_highest_saddle": [1.0, 1.0, 1.0, 1.0]}, "doubts": ["Some of these results are doubtful; see the notes after them."], "notes_on_the_results": {"doubts": ["Its highest saddle lies below the free reactants in electronic energy, where transition-state theory overstates the rate. No barrier was sought on the way into the complex before it."]}, "run_times": ["search over shapes, conformers and spins, with the learned potential OrbMol-v2, 4 runs (3 to 22 atoms): 9 to 98 s each on 4 vCPUs (AMD EPYC).", "ωB97X-D3(BJ) relaxations and vibrations, and single points in four functionals, in PySCF, 2 runs (21 to 22 atoms): 856 to 1,574 s each on 8 vCPUs (AMD EPYC).", "ωB97X-D3(BJ) relaxations and vibrations, and single points in four functionals, in PySCF, 2 runs (3 to 4 atoms): 12 to 16 s each on 4 vCPUs (AMD EPYC).", "search for a reaction's path, with the learned potential OrbMol-v2, 2 runs (25 atoms): 806 to 874 s each on 16 vCPUs (AMD EPYC).", "ωB97X-D3(BJ) saddle search and vibrations, and single points in four functionals, in PySCF (25 atoms): 3,007 s on 8 vCPUs (AMD EPYC).", "ωB97X-D3(BJ) relaxation of a complex, its vibrations, and single points in four functionals, in PySCF (25 atoms): 3,005 s on 8 vCPUs (AMD EPYC).", "CCSD(T) in a triple-zeta basis, and MP2 in that and a quadruple-zeta one, in PySCF, 2 runs (21 to 22 atoms): 1,993 to 14,241 s each on 32 vCPUs (AMD EPYC).", "CCSD(T) in a triple-zeta basis, and MP2 in that and a quadruple-zeta one, in PySCF, 2 runs (3 to 4 atoms): 8 to 11 s each on 4 vCPUs (AMD EPYC)."]}